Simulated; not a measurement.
{"formula": "FrAuNpSe3", "space_group": "Cmcm", "property": "effective masses", "method": {"name": "r²SCAN+rVV10 without spin–orbit coupling or phonons, as the bare bands' conductivity masses, averaged over each edge's carriers at 300 K", "program": "The DFT code and BoltzTraP2 26.3.1", "known_error": "We have no test on magnets or on bands as narrow as its electrons', whose masses depend strongly on the functional, and whose real carriers often hop as small polarons."}, "notes": ["A carrier's mass is the harmonic mean over directions.", "The distance to the next band is the least at one k-point, among the states within 0.1 eV of the edge.", "A density-of-states mass is that of one band with both spins which would hold as many carriers.", "The moments are held in their order, which a real crystal may have lost at 300 K. Another order, even of nearly the same energy, can halve or double a heavy mass.", "Values are capped at 50 mₑ. A heavier mass is only rough, and the interpolation's noise can make it far too light.", "In reality an actinide's 5f bands are much changed by spin–orbit coupling and by correlation, which are left out, so the figures for any edge that is made of them are only a rough guide.", "Coordinates of k are in the reciprocal axes of the conventional cell.", "The remaining notes are on the crystal's structure and ground state.", "Nearly all the compounds of Fr from which the hull is built are copies of like elements' compounds, so a missing competing phase is likelier than usual.", "A partly filled 5f shell has several states in r²SCAN, and a calculation can end in one that is up to 0.1 eV per atom above the lowest, with another gap and another ranking of the magnetic orders.", "The ground state's moments on neptunium are the spins alone, without the orbital moments that spin–orbit coupling brings. The real moments on neptunium, and their order, may be quite different, or they may vanish.", "r²SCAN puts the filled 5f levels of neptunium too high and the empty ones too low, so the real gap may be much wider than r²SCAN's.", "r²SCAN+rVV10 can choose the wrong magnetic order, or give one to a crystal that really has none."], "caution": "Some of these results are doubtful; see the notes after them.", "structure": {"cell": {"a": 4.203, "b": 16.094, "c": 10.723}, "sites": [["Fr", "4c", 0, 0.2534, 0.25], ["Au", "4c", 0, 0.5427, 0.25], ["Np", "4a", 0, 0, 0], ["Se", "4c", 0, 0.9407, 0.25], ["Se", "8f", 0, 0.3816, 0.5405]], "relaxed_in": "r²SCAN+rVV10", "starting_structure": "a guess, made by putting other elements into another crystal's structure, with its cell estimated from like compounds, by learned potentials and a fit to DFT's volumes"}, "values": {"electron_mass_mₑ": 4.5, "electron_masses_by_direction_mₑ": {"along a": 2.2, "along c": 5.4, "along b": "over 50"}, "electron_density_of_states_mass_mₑ": 6.2, "effective_density_of_conduction_states_at_300_K_per_cm3": 3.8e+20, "conduction_bottom_at": "near k = (0.48, 0.04, 0.42)", "distance_to_the_next_conduction_band_of_its_spin_eV": 0.0, "distance_to_the_conduction_bottom_of_the_other_spin_eV": 0.88, "hole_mass_mₑ": 1.1, "hole_masses_by_direction_mₑ": {"along a": 0.5, "along c": 1.5, "along b": 18}, "hole_density_of_states_mass_mₑ": 1.3, "effective_density_of_valence_states_at_300_K_per_cm3": 3.7e+19, "valence_top_at": "zone-boundary point k = (0, 1, 0)", "distance_to_the_next_valence_band_of_its_spin_eV": 0.21, "distance_to_the_valence_top_of_the_other_spin_eV": 0.04}, "ground_state": {"method": "r²SCAN+rVV10", "program": "dft", "energy_above_hull_meV_per_atom": 0, "magnetic_order": "ferromagnetic", "kind_of_order_is_decided_in_this_method": false}, "notes_on_the_results": {"notes": ["The conduction band comes within 0.02 eV of its bottom at a point near k = (0.5, 0.5, 0.42) too.", "Electrons, whose edge lies at a point near k = (0.48, 0.04, 0.42): 2.16 mₑ along a, 5.44 along c and 68 along b, with a harmonic mean of 4.53. Their band comes within 0.02 eV of that edge at a point near k = (0.5, 0.5, 0.42). Their density-of-states mass, that of one band with both spins which would hold as many carriers as all their valleys do, is 6.16 mₑ. At the edge's own wavevector, the next band of its spin lies 0.01 eV higher. Among the states within 0.1 eV of the edge, that vertical distance falls to zero. The other spin's edge lies about 0.88 eV higher.", "HSE06 puts the conduction bottom near k = (0.4, 0, 0), so the electrons' masses may differ from these.", "HSE06 puts the valence top at Γ, so the holes' masses may differ from these.", "The gap of these bands, 0.70 eV, is well under HSE06's, 1.37, so their edges may be other states than the real ones, or have other shapes.", "The remaining notes are on the crystal's structure and ground state.", "The magnetic order is undecided, since the states that were compared may fill their orbitals differently."]}, "run_times": {"this_property": ["r²SCAN+rVV10 single point with band energies, 8 runs (12 atoms, 120 k-points, spin-polarised): from 2.2 min (bands at 34 k-points) to 10 min (bands at 253 k-points) on 16 vCPUs (Intel Xeon), summing to 58 min.", "BoltzTraP2, band interpolation and Boltzmann transport (12 atoms, 15 bands, 642 irreducible k-points): 21 s on 4 vCPUs (AMD EPYC).", "Together these used 15 vCPU-hours."]}}